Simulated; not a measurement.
{"formula": "CsSeO3F", "space_group": "P2_1/c", "property": "effective masses", "method": {"name": "r²SCAN without spin–orbit coupling or phonons, as the bare bands' conductivity masses, averaged over each edge's carriers at 300 K", "program": "The DFT code and BoltzTraP2 26.3.1", "known_error": "We have no test on bands as narrow as its holes', whose masses depend strongly on the functional, and whose real carriers often hop as small polarons, while in our tests the electrons' masses of 12 semiconductors were 8% off HSE06's."}, "notes": ["A carrier's mass is the harmonic mean over directions.", "The distance to the next band is the least at one k-point, among the states within 0.1 eV of the edge.", "A density-of-states mass gives the effective density of states at 300 K, and can lie under the conductivity mass where a band isn't parabolic.", "Values are capped at 50 mₑ. A heavier mass is only rough, and the interpolation's noise can make it far too light.", "The remaining notes are on the crystal's structure and ground state.", "The gap in r²SCAN is typically 20 to 30% too narrow, by our tests."], "values": {"electron_mass_mₑ": 0.74, "electron_masses_by_direction_mₑ": {"at 7° from a": 0.69, "across that direction": 0.77}, "electron_density_of_states_mass_mₑ": 0.72, "effective_density_of_conduction_states_at_300_K_per_cm3": 1.5e+19, "conduction_bottom_at": "Γ", "distance_to_the_next_conduction_band_eV": 0.66, "hole_mass_mₑ": 49, "hole_masses_by_direction_mₑ": {"at 14° from the normal to the ab plane": 38, "along b": 49, "at 14° from a": "over 50"}, "hole_density_of_states_mass_mₑ": 27, "effective_density_of_valence_states_at_300_K_per_cm3": 3.5e+21, "valence_top_at": "Γ", "distance_to_the_next_valence_band_eV": 0.0}, "structure": {"cell": {"a": 8.311, "b": 8.055, "c": 8.336, "beta": 120.49}, "sites": [["Cs", "4e", 0.2393, 0.0999, 0.4912], ["Se", "4e", 0.2347, 0.5798, 0.5035], ["O", "4e", 0.0784, 0.7047, 0.4936], ["O", "4e", 0.173, 0.0277, 0.818], ["O", "4e", 0.3583, 0.0198, 0.1962], ["F", "4e", 0.4006, 0.7199, 0.506]], "relaxed_in": "r²SCAN", "starting_structure": "a guess, made by putting other elements into another crystal's structure, and relaxing or resizing it with learned potentials"}, "ground_state": {"method": "r²SCAN", "program": "dft", "energy_above_hull_meV_per_atom": 0, "magnetic_order": "none"}, "notes_on_the_results": {"notes": ["Holes, whose edge lies at Γ: 38.1 mₑ at 14° from the normal to the ab plane, 48.7 along b and 70 at 14° from a, with a harmonic mean of 49.0. Their density-of-states mass, with all bands and valleys, is 27.1 mₑ. At the edge's own wavevector, the next band lies 0.06 eV lower. Among the states within 0.1 eV of the edge, that vertical distance falls to zero."]}, "run_times": {"this_property": ["r²SCAN single point with band energies, 5 runs (24 atoms, 3×3×3 k-mesh): from 13 s (bands at 39 k-points) to 67 s (bands at 320 k-points) on 16 vCPUs (Intel Xeon), summing to 3.1 min.", "r²SCAN single point with band energies (24 atoms, 3×3×3 k-mesh, bands at 1 k-point): 25 s on 4 vCPUs (Intel Xeon).", "BoltzTraP2, band interpolation and Boltzmann transport (24 atoms, 8 bands, 232 irreducible k-points): 7 s on 4 vCPUs (AMD EPYC).", "Together these used 51 vCPU-minutes."]}}